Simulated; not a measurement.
{"material": "Pnma Ca₂Ge(001) on P2/c ScTaO₄(010)", "family": "junctions of semiconductors and insulators", "design": {"substrate": "ScTaO4", "film": "Ca2Ge", "fit": 1}, "method": "One abrupt interface between two stoichiometric slabs in vacuum, at 0 K, with the film strained to the substrate. Indices are on the axes of each space group's standard setting. Each crystal was relaxed beforehand in r²SCAN+rVV10 in VASP. The learned potential PET-MAD ranked its faces and endings, and with D3 chose the arrangement, and but for magnetic metals and some other magnets set the film's thinning and inner displacements and each slab's far face, which DFT holds as they are. r²SCAN+rVV10 in our DFT code (PAW, 480 eV, dipole correction) relaxed up to 6 Å on each side of the interface, and the same atoms of each slab alone, for up to three pairs of endings. The values are those of the pair with the highest work of separation less the cost of its two cuts, which is the potential's less what the bare slabs gain in DFT. Band edges are those of the unstrained bulk crystals in HSE06, plus any spin–orbit shift from r²SCAN in VASP, lined up by the atoms' potentials in each slab's middle, and followed to the interface along any field there.", "check_against_measurements": {"summary": "The valence offsets were compared with published measurements on 103 pairs, whatever face was measured, and the conduction offsets on 40, many of them derived from measured gaps. They were 0.91 and 0.93 eV off (root mean square). Half of the valence offsets were within 0.38 eV, but 19 missed by over 1 eV, and the worst by 3.9 eV. Sorted afterwards, those with a face that is said to be made neutral by a partly filled plane, or with a warning of a field, did no better than predicting no change, and those with a gap of over 6 eV were about 1.2 eV off. The work and the dipole are unchecked. About a fifth of the library was added after this comparison: most of its magnets, ordered alloys and semimetals, every crystal of over 24 atoms, and those with Pr, Nd or a noble gas.", "properties": {"valence offset": {"bar": "missed, with a mean error in a change of 0.92 eV, against a bar of 0.35 and 1.76 for predicting no change", "least_change_taken_as_resolved": "0.95 eV"}, "conduction offset": {"bar": "missed, with a mean error in a change of 0.70 eV, against a bar of 0.35 and 1.42 for predicting no change", "least_change_taken_as_resolved": "0.95 eV"}}}, "warnings": ["Nothing tests how far the two crystals would react in time, or whether this interface could be grown. Other faces, endings or oxygen contents can give very different values."], "substrate": {"formula": "ScTaO4", "space_group": "P2/c", "lattice_lengths_A": [4.803, 5.675, 5.108], "face": "(010)", "cells_in_the_ending": 1, "outer_planes_before_relaxing": "O₂, Sc at 0.4 Å, Ta at 1.2 Å, O₂ at 1.6 Å", "on_the_relaxed_bare_face": "each element's outermost atom lies at a depth of 0.0 Å for O, 0.6 Å for Sc and 1.1 Å for Ta", "hse06_gap_eV": 5.79, "r2scan_rvv10_gap_without_spin_orbit_coupling_eV": 4.66, "spin_orbit_coupling_included": true, "bare_ionisation_energy_eV": 8.11, "bare_electron_affinity_eV": 2.32}, "film": {"formula": "Ca2Ge", "space_group": "Pnma", "lattice_lengths_A": [7.615, 4.823, 8.999], "face": "(001)", "cells_in_the_ending": 1, "outer_planes_before_relaxing": "Ca, CaGe at 0.8 Å, CaGe at 2.4 Å", "on_the_relaxed_bare_face": "each element's outermost atom lies at a depth of 0.0 Å for Ca and 0.6 Å for Ge", "note": "The lattice lengths are the unstrained crystal's, and the bare levels the strained film's.", "hse06_gap_eV": 0.69, "r2scan_rvv10_gap_without_spin_orbit_coupling_eV": 0.56, "spin_orbit_coupling_included": true, "bare_ionisation_energy_eV": 2.73, "bare_electron_affinity_eV": 2.04}, "fit": "2 cells of Ca₂Ge(001) on 3 of ScTaO₄(010), with [010] along [100], in 73.6 Å² and 204 atoms; the film is strained by +1.5% and −1.3% in the plane and +0.1% along its normal", "values": {"valence_offset_eV": 5.08, "conduction_offset_eV": -0.02, "work_of_separation_J_per_m2": 1.1, "shortest_distance_across_A": 2.37, "interface_dipole_eV": -0.3, "alignment": "between types I and II, as the two conduction edges are nearly level"}, "standard_errors": {}, "definitions": {"valence_offset_eV": "The film's valence edge less the substrate's.", "conduction_offset_eV": "The film's conduction edge less the substrate's.", "work_of_separation_J_per_m2": "The energy to part the interface into two relaxed slabs, with the film still strained.", "shortest_distance_across_A": "The shortest distance between an atom of the substrate and one of the film.", "interface_dipole_eV": "How far joining raises the film's levels against the substrate's, from where a common vacuum level puts them."}, "search": ["the learned potential PET-MAD, with D3's dispersion, relaxed 32 placings, and has a work of separation of 1.27 J/m² for this one", "ScTaO₄ ends, before relaxing and in one cell of its face, in O₂, Sc at 0.4 Å, Ta at 1.2 Å, O₂ at 1.6 Å", "Ca₂Ge ends, before relaxing and in one cell of its face, in Ca, CaGe at 0.8 Å, CaGe at 2.4 Å"], "other_endings": [], "bonding": "shortest distance across 2.37 Å (Ca–O, the film's atom first); contacts within 1.17 times their covalent radii and 0.7 Å of both atoms' shortest: Ca–O 8.2 per nm² at 2.37–2.77 Å, Ge–Sc 2.7 per nm² at 2.76–2.91 Å", "structure": {"cell_A": [[4.803, 0.0, 0.0], [0.39, 15.32, 0.0], [0.0, 0.0, 57.6]], "symbols": "O O Sc Ta O O O O Ta Sc O O O O Sc Ta O O O O Ta Sc O O O O Sc Ta O O O O Ta Sc O O O O Sc Ta O O O O Ta Sc O O O O Sc Ta O O O O Ta Sc O O O O Sc Ta O O O O Ta Sc O O O O Sc Ta O O O O Ta Sc O O O O Sc Ta O O O O Ta Sc O O O O Sc Ta O O O O Ta Sc O O O O Sc Ta O O O O Ta Sc O O O O Sc Ta O O O O Ta Sc O O O O Sc Ta O O O O Ta Sc O O Ca Ge Ca Ca Ge Ca Ca Ge Ca Ca Ge Ca Ca Ge Ca Ca Ge Ca Ca Ge Ca Ca Ge Ca Ca Ge Ca Ca Ge Ca Ca Ge Ca Ca Ge Ca Ca Ge Ca Ca Ge Ca Ca Ge Ca Ca Ge Ca Ca Ge Ca Ca Ge Ca Ca Ge Ca Ca Ge Ca", "substrate_atoms": 144, "positions_from_the_learned_potential_A": [[1.29, 2.29, 6.78], [3.56, 0.28, 6.78], [4.89, 3.84, 7.39], [2.42, 1.28, 7.87], [1.44, 4.84, 8.4], [3.54, 2.83, 8.4], [3.47, 0.29, 9.55], [1.39, 2.27, 9.55], [2.5, 3.83, 10.01], [0.03, 1.28, 10.77], [3.74, 3.02, 11.17], [1.25, 4.64, 11.17], [1.19, 2.07, 12.45], [3.68, 0.48, 12.45], [4.9, 3.83, 12.8], [2.43, 1.28, 13.63], [1.48, 4.78, 14.03], [3.52, 2.88, 14.03], [3.46, 0.33, 15.23], [1.41, 2.23, 15.23], [2.5, 3.83, 15.64], [4.84, 1.28, 16.46], [3.75, 3.04, 16.82], [1.25, 4.62, 16.82], [1.19, 2.07, 18.12], [3.68, 0.48, 18.12], [4.9, 3.83, 18.48], [2.43, 1.28, 19.3], [1.48, 4.78, 19.71], [3.52, 2.88, 19.71], [3.46, 0.33, 20.91], [1.41, 2.23, 20.91], [2.5, 3.83, 21.32], [4.84, 1.28, 22.14], [3.75, 3.04, 22.5], [1.25, 4.62, 22.5], [1.13, 2.03, 23.84], [3.65, 0.45, 23.86], [4.84, 3.8, 24.08], [2.37, 1.2, 24.98], [1.23, 5.02, 25.39], [3.33, 2.89, 25.32], [3.36, 0.4, 26.78], [1.16, 2.27, 26.57], [2.28, 3.84, 26.85], [4.71, 1.44, 27.95], [3.42, 3.07, 28.09], [1.28, 4.91, 28.11], [1.42, 7.39, 6.78], [3.69, 5.39, 6.78], [5.02, 8.94, 7.39], [2.55, 6.39, 7.87], [1.57, 9.95, 8.4], [3.67, 7.94, 8.4], [3.6, 5.4, 9.55], [1.52, 7.38, 9.55], [2.63, 8.94, 10.01], [0.16, 6.38, 10.77], [3.87, 8.13, 11.17], [1.38, 9.74, 11.17], [1.32, 7.18, 12.45], [3.81, 5.59, 12.45], [5.03, 8.94, 12.8], [2.56, 6.38, 13.63], [1.61, 9.89, 14.03], [3.65, 7.99, 14.03], [3.59, 5.43, 15.23], [1.54, 7.33, 15.23], [2.63, 8.94, 15.64], [4.97, 6.38, 16.46], [3.88, 8.14, 16.82], [1.38, 9.73, 16.82], [1.32, 7.18, 18.12], [3.81, 5.59, 18.12], [5.03, 8.94, 18.48], [2.56, 6.38, 19.3], [1.61, 9.89, 19.71], [3.65, 7.99, 19.71], [3.59, 5.43, 20.91], [1.54, 7.33, 20.91], [2.63, 8.94, 21.32], [4.97, 6.38, 22.14], [3.88, 8.14, 22.5], [1.38, 9.73, 22.5], [1.34, 7.25, 23.73], [3.76, 5.54, 23.69], [0.31, 9.01, 24.14], [2.6, 6.43, 24.83], [1.82, 9.85, 25.39], [3.91, 7.79, 25.4], [3.47, 5.32, 26.35], [1.7, 7.46, 26.48], [2.9, 8.88, 27.05], [0.22, 6.3, 27.02], [4.0, 7.71, 28.14], [1.91, 9.99, 28.14], [1.55, 12.5, 6.78], [3.82, 10.49, 6.78], [5.15, 14.05, 7.39], [2.68, 11.5, 7.87], [1.7, 15.06, 8.4], [3.8, 13.04, 8.4], [3.73, 10.51, 9.55], [1.65, 12.48, 9.55], [2.76, 14.04, 10.01], [0.29, 11.49, 10.77], [4.0, 13.24, 11.17], [1.51, 14.85, 11.17], [1.45, 12.29, 12.45], [3.94, 10.7, 12.45], [5.16, 14.04, 12.8], [2.69, 11.49, 13.63], [1.74, 14.99, 14.03], [3.78, 13.09, 14.03], [3.72, 10.54, 15.23], [1.67, 12.44, 15.23], [2.76, 14.04, 15.64], [5.1, 11.49, 16.46], [4.01, 13.25, 16.82], [1.51, 14.84, 16.82], [1.45, 12.29, 18.12], [3.94, 10.7, 18.12], [5.16, 14.04, 18.48], [2.69, 11.49, 19.3], [1.74, 14.99, 19.71], [3.78, 13.09, 19.71], [3.72, 10.54, 20.91], [1.67, 12.44, 20.91], [2.76, 14.04, 21.32], [5.1, 11.49, 22.14], [4.01, 13.25, 22.5], [1.51, 14.84, 22.5], [1.49, 12.28, 23.85], [4.0, 10.74, 23.81], [5.15, 14.02, 24.13], [2.75, 11.52, 24.98], [1.72, 14.92, 25.45], [3.83, 13.1, 25.5], [4.04, 10.36, 26.49], [1.74, 12.38, 26.7], [2.74, 14.06, 27.14], [0.38, 11.34, 27.76], [3.87, 13.08, 28.36], [1.46, 14.85, 28.26], [4.88, 4.46, 50.82], [2.5, 6.05, 50.16], [2.38, 1.34, 50.17], [4.93, 6.92, 48.66], [4.81, 2.27, 48.54], [2.46, 4.28, 47.78], [2.36, 0.44, 46.49], [4.9, 6.05, 45.83], [4.83, 2.98, 45.57], [2.48, 5.35, 44.2], [2.41, 2.28, 43.95], [4.95, 7.87, 43.29], [4.85, 4.04, 41.99], [2.51, 6.11, 41.32], [2.39, 1.52, 41.07], [4.93, 6.82, 39.7], [4.81, 2.22, 39.45], [2.46, 4.3, 38.78], [2.36, 0.47, 37.48], [4.9, 6.05, 36.81], [4.83, 2.98, 36.56], [2.48, 5.35, 35.19], [2.41, 2.28, 34.94], [4.94, 7.87, 34.21], [4.86, 4.09, 32.89], [2.46, 6.26, 32.21], [2.42, 1.26, 32.08], [4.8, 7.36, 30.34], [4.84, 2.07, 30.7], [2.43, 3.98, 30.03], [5.07, 12.12, 50.82], [2.7, 13.71, 50.16], [2.57, 9.0, 50.17], [5.12, 14.58, 48.66], [5.0, 9.93, 48.54], [2.65, 11.94, 47.78], [2.56, 8.1, 46.49], [5.1, 13.71, 45.83], [5.02, 10.64, 45.57], [2.68, 13.01, 44.2], [2.6, 9.94, 43.95], [4.75, 0.21, 43.29], [5.05, 11.7, 41.99], [2.7, 13.77, 41.32], [2.58, 9.18, 41.07], [5.12, 14.48, 39.7], [5.0, 9.88, 39.45], [2.66, 11.96, 38.78], [2.56, 8.13, 37.48], [5.1, 13.71, 36.81], [5.02, 10.64, 36.56], [2.68, 13.01, 35.19], [2.6, 9.94, 34.94], [4.78, 0.21, 34.2], [5.06, 11.86, 33.06], [2.68, 13.7, 32.34], [2.55, 9.3, 32.12], [5.16, 14.36, 30.33], [4.99, 10.3, 30.61], [2.72, 11.76, 29.97]], "relaxed_positions_A": [[1.29, 2.29, 6.78], [3.56, 0.28, 6.78], [4.89, 3.84, 7.39], [2.42, 1.28, 7.87], [1.44, 4.84, 8.4], [3.54, 2.83, 8.4], [3.47, 0.29, 9.55], [1.39, 2.27, 9.55], [2.5, 3.83, 10.01], [0.03, 1.28, 10.77], [3.74, 3.02, 11.17], [1.25, 4.64, 11.17], [1.19, 2.07, 12.45], [3.68, 0.48, 12.45], [4.9, 3.83, 12.8], [2.43, 1.28, 13.63], [1.48, 4.78, 14.03], [3.52, 2.88, 14.03], [3.46, 0.33, 15.23], [1.41, 2.23, 15.23], [2.5, 3.83, 15.64], [4.84, 1.28, 16.46], [3.75, 3.04, 16.82], [1.25, 4.62, 16.82], [1.19, 2.07, 18.12], [3.68, 0.48, 18.12], [4.9, 3.83, 18.48], [2.43, 1.28, 19.3], [1.48, 4.78, 19.71], [3.52, 2.88, 19.71], [3.46, 0.33, 20.91], [1.41, 2.23, 20.91], [2.5, 3.83, 21.32], [4.84, 1.28, 22.14], [3.75, 3.04, 22.5], [1.25, 4.62, 22.5], [1.13, 2.03, 23.82], [3.64, 0.45, 23.85], [4.83, 3.79, 24.14], [2.37, 1.2, 25.0], [1.26, 4.99, 25.36], [3.35, 2.88, 25.3], [3.34, 0.39, 26.75], [1.19, 2.26, 26.56], [2.31, 3.83, 26.87], [4.74, 1.43, 27.98], [3.47, 3.09, 28.07], [1.31, 4.9, 28.11], [1.42, 7.39, 6.78], [3.69, 5.39, 6.78], [5.02, 8.94, 7.39], [2.55, 6.39, 7.87], [1.57, 9.95, 8.4], [3.67, 7.94, 8.4], [3.6, 5.4, 9.55], [1.52, 7.38, 9.55], [2.63, 8.94, 10.01], [0.16, 6.38, 10.77], [3.87, 8.13, 11.17], [1.38, 9.74, 11.17], [1.32, 7.18, 12.45], [3.81, 5.59, 12.45], [5.03, 8.94, 12.8], [2.56, 6.38, 13.63], [1.61, 9.89, 14.03], [3.65, 7.99, 14.03], [3.59, 5.43, 15.23], [1.54, 7.33, 15.23], [2.63, 8.94, 15.64], [4.97, 6.38, 16.46], [3.88, 8.14, 16.82], [1.38, 9.73, 16.82], [1.32, 7.18, 18.12], [3.81, 5.59, 18.12], [5.03, 8.94, 18.48], [2.56, 6.38, 19.3], [1.61, 9.89, 19.71], [3.65, 7.99, 19.71], [3.59, 5.43, 20.91], [1.54, 7.33, 20.91], [2.63, 8.94, 21.32], [4.97, 6.38, 22.14], [3.88, 8.14, 22.5], [1.38, 9.73, 22.5], [1.34, 7.25, 23.72], [3.77, 5.54, 23.68], [0.31, 9.02, 24.19], [2.6, 6.43, 24.84], [1.82, 9.83, 25.36], [3.91, 7.8, 25.39], [3.51, 5.3, 26.33], [1.72, 7.43, 26.47], [2.91, 8.88, 27.06], [0.23, 6.29, 27.07], [4.0, 7.68, 28.14], [1.85, 9.93, 28.09], [1.55, 12.5, 6.78], [3.82, 10.49, 6.78], [5.15, 14.05, 7.39], [2.68, 11.5, 7.87], [1.7, 15.06, 8.4], [3.8, 13.04, 8.4], [3.73, 10.51, 9.55], [1.65, 12.48, 9.55], [2.76, 14.04, 10.01], [0.29, 11.49, 10.77], [4.0, 13.24, 11.17], [1.51, 14.85, 11.17], [1.45, 12.29, 12.45], [3.94, 10.7, 12.45], [5.16, 14.04, 12.8], [2.69, 11.49, 13.63], [1.74, 14.99, 14.03], [3.78, 13.09, 14.03], [3.72, 10.54, 15.23], [1.67, 12.44, 15.23], [2.76, 14.04, 15.64], [5.1, 11.49, 16.46], [4.01, 13.25, 16.82], [1.51, 14.84, 16.82], [1.45, 12.29, 18.12], [3.94, 10.7, 18.12], [5.16, 14.04, 18.48], [2.69, 11.49, 19.3], [1.74, 14.99, 19.71], [3.78, 13.09, 19.71], [3.72, 10.54, 20.91], [1.67, 12.44, 20.91], [2.76, 14.04, 21.32], [5.1, 11.49, 22.14], [4.01, 13.25, 22.5], [1.51, 14.84, 22.5], [1.49, 12.28, 23.83], [3.99, 10.74, 23.79], [5.14, 14.01, 24.17], [2.74, 11.51, 25.0], [1.71, 14.91, 25.43], [3.83, 13.1, 25.47], [4.02, 10.38, 26.48], [1.73, 12.36, 26.67], [2.71, 14.05, 27.13], [0.35, 11.35, 27.81], [3.84, 13.08, 28.32], [1.43, 14.83, 28.25], [4.86, 4.49, 50.81], [2.49, 6.08, 50.15], [2.37, 1.38, 50.16], [4.92, 6.95, 48.65], [4.8, 2.31, 48.53], [2.45, 4.32, 47.77], [2.35, 0.47, 46.48], [4.89, 6.08, 45.81], [4.82, 3.02, 45.56], [2.47, 5.38, 44.19], [2.4, 2.32, 43.94], [4.94, 7.9, 43.28], [4.84, 4.07, 41.98], [2.49, 6.15, 41.31], [2.38, 1.56, 41.06], [4.91, 6.85, 39.69], [4.8, 2.25, 39.44], [2.45, 4.33, 38.77], [2.35, 0.5, 37.47], [4.89, 6.08, 36.8], [4.82, 3.02, 36.55], [2.47, 5.38, 35.18], [2.4, 2.32, 34.93], [4.93, 7.89, 34.26], [4.84, 4.1, 32.91], [2.44, 6.29, 32.16], [2.42, 1.27, 32.09], [4.77, 7.38, 30.37], [4.84, 2.08, 30.66], [2.42, 4.02, 30.03], [5.06, 12.15, 50.81], [2.69, 13.74, 50.15], [2.56, 9.04, 50.16], [5.11, 14.61, 48.65], [4.99, 9.97, 48.53], [2.64, 11.98, 47.77], [2.54, 8.13, 46.48], [5.09, 13.74, 45.81], [5.01, 10.68, 45.56], [2.67, 13.04, 44.19], [2.59, 9.98, 43.94], [4.74, 0.24, 43.28], [5.04, 11.73, 41.98], [2.69, 13.81, 41.31], [2.57, 9.22, 41.06], [5.11, 14.51, 39.69], [4.99, 9.91, 39.44], [2.64, 11.99, 38.77], [2.54, 8.16, 37.47], [5.09, 13.74, 36.8], [5.01, 10.68, 36.55], [2.67, 13.04, 35.18], [2.59, 9.98, 34.93], [4.78, 0.24, 34.24], [5.03, 11.86, 33.09], [2.66, 13.71, 32.33], [2.53, 9.35, 32.12], [5.15, 14.35, 30.4], [4.97, 10.37, 30.55], [2.71, 11.85, 30.0]], "largest_force_eV_per_A": 0.067}, "run_times": ["structure search with the learned potential PET-MAD and D3 (204 atoms): 282 s on 16 vCPUs (Intel Xeon).", "r²SCAN+rVV10 potentials and edges of a bulk crystal in our DFT code, 2 runs (12 atoms): 5 to 6 s each on 16 vCPUs (AMD EPYC).", "HSE06 band edges of a bulk crystal in our DFT code, 2 runs (12 atoms): 10 to 11 s each on 16 vCPUs (AMD EPYC).", "r²SCAN+rVV10 relaxation of a slab in our DFT code, 3 runs (60 to 204 atoms): 86 to 929 s each on 16 vCPUs (Intel Xeon).", "r²SCAN+rVV10 single point of a slab in our DFT code (204 atoms): 248 s on 60 vCPUs (Intel Xeon).", "r²SCAN+rVV10 single point of a slab in our DFT code, 2 runs (60 to 144 atoms): 107 to 208 s each on 16 vCPUs (Intel Xeon)."]}